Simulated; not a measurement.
{"series": "Ordered monolayers: R = 11-aminoundecyl; bare TiN(100); 4.48 molecules per nm²", "what_changes": "the head", "about": "These values are gathered from the members' own records, and the series may have further members that aren't given here. A pair of members is compared in the methods that have both. The methods disagree on it if two put it in opposite orders, each by more than any stated margin, and it's otherwise too close to tell if one is within that margin. Signs are counted likewise. A percentage is null where the mean size is within the margin. Agreement between methods doesn't show that they're right.", "quantities": [{"quantity": "the energy of the equation, per molecule, in eV", "methods_and_checks": ["Plane-wave PAW DFT in VASP 6.6.1, at 0 K with no vibrations. rev-vdW-DF2 relaxed the structures, and r²SCAN+rVV10, optB88-vdW and BEEF-vdW are single points on those. These calculations missed our marks against measured monolayers, as their changes of work function are off by 69 to 87%, mostly too negative, and their energies are unchecked. A second, harder search of 55 random layers found a packing over 0.1 eV lower for 3 of them, by up to 0.3 eV (16%). It moved their changes of work function, which depend strongly on the packing, by about 0.14 eV (12%) on average, and by up to 1.6 eV."], "members": [{"member": "R–COOH → RCOO* + ½ H₂", "rev-vdW-DF2": -3.24, "r²SCAN+rVV10": -3.5, "optB88-vdW": -3.82, "BEEF-vdW": -2.89}, {"member": "R–PO(OH)₂ → RPO₃H* + ½ H₂", "rev-vdW-DF2": -4.04, "r²SCAN+rVV10": -4.42, "optB88-vdW": -4.66, "BEEF-vdW": -3.4}, {"member": "R–SH → RS* + ½ H₂", "rev-vdW-DF2": -2.14, "r²SCAN+rVV10": -2.29, "optB88-vdW": -2.62, "BEEF-vdW": -1.72}], "agreement": {"margin": 0.1, "all methods": {"on_each_member's_sign": {"agree": 3, "disagree": 0}, "on_each_pair's_order": {"agree": 3, "disagree": 0}}, "r²SCAN+rVV10 against rev-vdW-DF2": {"on_each_member's_sign": {"agree": 3, "disagree": 0}, "on_each_pair's_order": {"agree": 3, "disagree": 0}, "mean_difference": -0.263, "mean_absolute_difference_as_percent_of_the_mean_size": 8.4, "mean_absolute_difference_in_changes_between_members_as_percent_of_their_mean_size": 12.1}, "optB88-vdW against rev-vdW-DF2": {"on_each_member's_sign": {"agree": 3, "disagree": 0}, "on_each_pair's_order": {"agree": 3, "disagree": 0}, "mean_difference": -0.56, "mean_absolute_difference_as_percent_of_the_mean_size": 17.8, "mean_absolute_difference_in_changes_between_members_as_percent_of_their_mean_size": 7.4}, "BEEF-vdW against rev-vdW-DF2": {"on_each_member's_sign": {"agree": 3, "disagree": 0}, "on_each_pair's_order": {"agree": 3, "disagree": 0}, "mean_difference": 0.47, "mean_absolute_difference_as_percent_of_the_mean_size": 15.0, "mean_absolute_difference_in_changes_between_members_as_percent_of_their_mean_size": 15.3}}}, {"quantity": "the change of work function, in eV", "methods_and_checks": ["Plane-wave PAW DFT in VASP 6.6.1, at 0 K with no vibrations. rev-vdW-DF2 relaxed the structures, and r²SCAN+rVV10, optB88-vdW and BEEF-vdW are single points on those. These calculations missed our marks against measured monolayers, as their changes of work function are off by 69 to 87%, mostly too negative, and their energies are unchecked. A second, harder search of 55 random layers found a packing over 0.1 eV lower for 3 of them, by up to 0.3 eV (16%). It moved their changes of work function, which depend strongly on the packing, by about 0.14 eV (12%) on average, and by up to 1.6 eV."], "members": [{"member": "R–COOH → RCOO* + ½ H₂", "rev-vdW-DF2": -0.74, "r²SCAN+rVV10": -0.63, "optB88-vdW": -0.69, "BEEF-vdW": -0.56}, {"member": "R–PO(OH)₂ → RPO₃H* + ½ H₂", "rev-vdW-DF2": 0.27, "r²SCAN+rVV10": 0.41, "optB88-vdW": 0.32, "BEEF-vdW": 0.42}, {"member": "R–SH → RS* + ½ H₂", "rev-vdW-DF2": 1.12, "r²SCAN+rVV10": 1.33, "optB88-vdW": 1.18, "BEEF-vdW": 1.29}], "agreement": {"margin": 0.3, "all methods": {"on_each_member's_sign": {"agree": 2, "disagree": 0, "too_close_to_tell": 1}, "on_each_pair's_order": {"agree": 3, "disagree": 0}}, "r²SCAN+rVV10 against rev-vdW-DF2": {"on_each_member's_sign": {"agree": 2, "disagree": 0, "too_close_to_tell": 1}, "on_each_pair's_order": {"agree": 3, "disagree": 0}, "mean_difference": 0.153, "mean_absolute_difference_as_percent_of_the_mean_size": 21.6, "mean_absolute_difference_in_changes_between_members_as_percent_of_their_mean_size": 5.4}, "optB88-vdW against rev-vdW-DF2": {"on_each_member's_sign": {"agree": 2, "disagree": 0, "too_close_to_tell": 1}, "on_each_pair's_order": {"agree": 3, "disagree": 0}, "mean_difference": 0.0533, "mean_absolute_difference_as_percent_of_the_mean_size": 7.5, "mean_absolute_difference_in_changes_between_members_as_percent_of_their_mean_size": 0.5}, "BEEF-vdW against rev-vdW-DF2": {"on_each_member's_sign": {"agree": 2, "disagree": 0, "too_close_to_tell": 1}, "on_each_pair's_order": {"agree": 3, "disagree": 0}, "mean_difference": 0.167, "mean_absolute_difference_as_percent_of_the_mean_size": 23.5, "mean_absolute_difference_in_changes_between_members_as_percent_of_their_mean_size": 1.6}}}]}